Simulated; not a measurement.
{"material": "P2₁/c La₂SiO₅(010) on Cmc2₁ BaZnF₄(010)", "family": "junctions of semiconductors and insulators", "design": {"substrate": "BaZnF4", "film": "La2SiO5", "fit": 1}, "method": "One abrupt interface between two stoichiometric slabs in vacuum, at 0 K, with the film strained to the substrate. Indices are on the axes of each space group's standard setting. Each crystal was relaxed beforehand in r²SCAN+rVV10 in VASP. The learned potential PET-MAD ranked its faces and endings, and with D3 chose the arrangement, and but for magnetic metals and some other magnets set the film's thinning and inner displacements and each slab's far face, which DFT holds as they are. r²SCAN+rVV10 in our DFT code (PAW, 480 eV, dipole correction) relaxed up to 6 Å on each side of the interface, and the same atoms of each slab alone, for up to three pairs of endings. The values are those of the pair with the highest work of separation less the cost of its two cuts, which is the potential's less what the bare slabs gain in DFT. Band edges are those of the unstrained bulk crystals in HSE06, plus any spin–orbit shift from r²SCAN in VASP, lined up by the atoms' potentials in each slab's middle, and followed to the interface along any field there.", "check_against_measurements": {"summary": "The valence offsets were compared with published measurements on 103 pairs, whatever face was measured, and the conduction offsets on 40, many of them derived from measured gaps. They were 0.91 and 0.93 eV off (root mean square). Half of the valence offsets were within 0.38 eV, but 19 missed by over 1 eV, and the worst by 3.9 eV. Sorted afterwards, those with a face that is said to be made neutral by a partly filled plane, or with a warning of a field, did no better than predicting no change, and those with a gap of over 6 eV were about 1.2 eV off. The work and the dipole are unchecked. About a fifth of the library was added after this comparison: most of its magnets, ordered alloys and semimetals, every crystal of over 24 atoms, and those with Pr, Nd or a noble gas.", "properties": {"valence offset": {"bar": "missed, with a mean error in a change of 0.92 eV, against a bar of 0.35 and 1.76 for predicting no change", "least_change_taken_as_resolved": "0.95 eV"}, "conduction offset": {"bar": "missed, with a mean error in a change of 0.70 eV, against a bar of 0.35 and 1.42 for predicting no change", "least_change_taken_as_resolved": "0.95 eV"}}}, "known_limit": "Our DFT code often warns that a k-mesh, which is shifted off Γ, lacks the crystal's symmetry. For 107 bulk crystals with that warning, the HSE06 gaps were within 0.1 eV of VASP's. Its effect on the slabs is untested.", "warnings": ["Only those faces of La₂SiO₅ that have small cells were tried, so it may have one of lower energy.", "Nothing tests how far the two crystals would react in time, or whether this interface could be grown. Other faces, endings or oxygen contents can give very different values."], "caution": "Some of these results are doubtful; see the notes after them.", "substrate": {"formula": "BaZnF4", "space_group": "Cmc2_1", "lattice_lengths_A": [4.213, 14.326, 5.765], "face": "(010)", "cells_in_the_ending": 1, "outer_planes_before_relaxing": "F, F at 0.4 Å, Ba at 0.8 Å, ZnF at 1.7 Å", "on_the_relaxed_bare_face": "each element's outermost atom lies at a depth of 0.0 Å for F, 0.9 Å for Ba and 1.4 Å for Zn", "hse06_gap_eV": 7.17, "r2scan_rvv10_gap_without_spin_orbit_coupling_eV": 5.39, "spin_orbit_coupling_included": true, "bare_ionisation_energy_eV": 9.11, "bare_electron_affinity_eV": 1.95}, "film": {"formula": "La2SiO5", "space_group": "P2_1/c", "lattice_lengths_A": [9.279, 7.502, 7.012], "face": "(010)", "cells_in_the_ending": 1, "outer_planes_before_relaxing": "O, La₂O₂ at 0.8 Å, SiO at 1.3 Å, O at 1.6 Å", "on_the_relaxed_bare_face": "each element's outermost atom lies at a depth of 0.0 Å for O, 1.0 Å for La and 1.2 Å for Si", "note": "The lattice lengths are the unstrained crystal's, and the bare levels the strained film's.", "hse06_gap_eV": 6.24, "r2scan_rvv10_gap_without_spin_orbit_coupling_eV": 5.07, "spin_orbit_coupling_included": true, "bare_ionisation_energy_eV": 6.94, "bare_electron_affinity_eV": 0.7}, "fit": "2 cells of La₂SiO₅(010) on 5 of BaZnF₄(010), with [001] along [10-1], in 121.4 Å² and 340 atoms; the film is strained by +2.6% and −4.0% in the plane and +0.4% along its normal", "values": {"valence_offset_eV": 2.02, "conduction_offset_eV": 1.1, "work_of_separation_J_per_m2": 0.85, "shortest_distance_across_A": 1.93, "interface_dipole_eV": -0.15, "alignment": "staggered (type II), with the lower conduction edge in BaZnF₄ and the higher valence edge in La₂SiO₅"}, "standard_errors": {}, "definitions": {"valence_offset_eV": "The film's valence edge less the substrate's.", "conduction_offset_eV": "The film's conduction edge less the substrate's.", "work_of_separation_J_per_m2": "The energy to part the interface into two relaxed slabs, with the film still strained.", "shortest_distance_across_A": "The shortest distance between an atom of the substrate and one of the film.", "interface_dipole_eV": "How far joining raises the film's levels against the substrate's, from where a common vacuum level puts them."}, "search": ["the learned potential PET-MAD, with D3's dispersion, relaxed 32 placings, and has a work of separation of 0.95 J/m² for this one", "BaZnF₄ ends, before relaxing and in one cell of its face, in F, F at 0.4 Å, Ba at 0.8 Å, ZnF at 1.7 Å", "La₂SiO₅ ends, before relaxing and in one cell of its face, in O, La₂O₂ at 0.8 Å, SiO at 1.3 Å, O at 1.6 Å"], "other_endings": [], "bonding": "shortest distance across 1.93 Å (O–Zn, the film's atom first); contacts within 1.17 times their covalent radii and 0.7 Å of both atoms' shortest: O–Zn 0.8 per nm² at 1.93 Å, La–F 6.6 per nm² at 2.46–2.71 Å, O–Ba 5.8 per nm² at 2.63–2.86 Å, Si–Ba 0.8 per nm² at 3.42 Å", "structure": {"cell_A": [[4.213, 5.765, 0.0], [-12.638, 11.529, 0.0], [0.0, 0.0, 53.76]], "symbols": "F F Ba Zn F F F F Zn Ba F F F F Ba Zn F F F F Zn Ba F F F F Ba Zn F F F F Zn Ba F F F F Ba Zn F F F F Zn Ba F F F F Ba Zn F F F F Zn Ba F F F F Ba Zn F F F F Zn Ba F F F F Ba Zn F F F F Zn Ba F F F F Ba Zn F F F F Zn Ba F F F F Ba Zn F F F F Zn Ba F F F F Ba Zn F F F F Zn Ba F F F F Ba Zn F F F F Zn Ba F F F F Ba Zn F F F F Zn Ba F F F F Ba Zn F F F F Zn Ba F F F F Ba Zn F F F F Zn Ba F F F F Ba Zn F F F F Zn Ba F F O La O O La Si O O O O Si La O O La O O La O O La Si O O O O Si La O O La O O La O O La Si O O O O Si La O O La O O La O O La Si O O O O Si La O O La O O La O O La Si O O O O Si La O O La O O La O O La Si O O O O Si La O O La O O La O O La Si O O O O Si La O O La O O La O O La Si O O O O Si La O O La O O La O O La Si O O O O Si La O O La O O La O O La Si O O O O Si La O O La O", "substrate_atoms": 180, "positions_from_the_learned_potential_A": [[-10.53, 10.1, 6.97], [-6.32, 13.06, 7.4], [-8.43, 8.71, 7.91], [-10.53, 11.41, 8.41], [-8.42, 11.36, 8.67], [-6.32, 15.35, 9.5], [-6.32, 12.39, 10.16], [-8.42, 8.41, 10.9], [-6.32, 14.21, 11.1], [-8.43, 11.52, 11.88], [-10.53, 10.0, 12.27], [-6.32, 13.0, 12.67], [-8.43, 15.89, 14.1], [-4.21, 12.88, 14.5], [-6.32, 14.4, 14.89], [-8.43, 11.32, 15.68], [-10.53, 11.28, 15.86], [-8.43, 9.46, 16.57], [-8.43, 12.34, 17.37], [-6.32, 14.17, 18.07], [-8.43, 14.2, 18.25], [-10.53, 11.52, 19.04], [-8.43, 10.0, 19.43], [-4.21, 13.0, 19.83], [-10.53, 10.12, 21.26], [-6.32, 12.88, 21.66], [-8.42, 8.66, 21.92], [-10.43, 11.32, 22.85], [-8.39, 11.23, 22.84], [-6.76, 15.2, 23.93], [-6.52, 12.33, 24.58], [-8.88, 14.18, 25.92], [-5.99, 14.04, 25.35], [-8.38, 16.83, 25.6], [-10.41, 9.71, 26.71], [-6.11, 12.91, 27.05], [-2.11, 10.1, 6.97], [-2.11, 7.29, 7.4], [-0.0, 8.71, 7.91], [-2.11, 11.41, 8.41], [-4.21, 5.59, 8.67], [-2.11, 9.59, 9.5], [-2.11, 6.63, 10.16], [0.0, 8.41, 10.9], [-2.11, 8.44, 11.1], [-4.21, 5.75, 11.88], [-2.11, 10.0, 12.27], [-2.11, 7.24, 12.67], [-4.21, 10.12, 14.1], [-0.0, 7.12, 14.5], [-2.11, 8.64, 14.89], [-4.21, 5.56, 15.68], [-2.11, 11.28, 15.86], [-0.0, 9.46, 16.57], [-4.21, 6.58, 17.37], [-2.11, 8.4, 18.07], [-4.21, 8.44, 18.25], [-2.11, 11.52, 19.04], [-4.21, 4.24, 19.43], [-0.0, 7.24, 19.83], [-2.11, 10.12, 21.26], [-2.11, 7.12, 21.66], [-0.03, 8.61, 22.01], [-2.21, 11.35, 22.9], [-4.3, 5.42, 23.09], [-2.2, 9.5, 23.92], [-2.3, 6.76, 24.37], [-4.48, 8.1, 25.65], [-2.52, 8.32, 25.51], [-4.03, 11.3, 27.03], [-2.11, 9.65, 26.78], [-2.23, 6.92, 26.95], [-6.32, 10.1, 6.97], [-6.32, 7.29, 7.4], [-4.22, 8.71, 7.91], [-6.32, 11.41, 8.41], [-4.21, 11.36, 8.67], [-6.32, 9.59, 9.5], [-6.32, 6.63, 10.16], [-4.21, 8.41, 10.9], [-6.32, 8.44, 11.1], [-4.21, 11.52, 11.88], [-6.32, 10.0, 12.27], [-6.32, 7.24, 12.67], [-8.43, 10.12, 14.1], [-4.21, 7.12, 14.5], [-6.32, 8.64, 14.89], [-4.21, 11.32, 15.68], [-6.32, 11.28, 15.86], [-4.21, 9.46, 16.57], [-4.21, 12.34, 17.37], [-6.32, 8.4, 18.07], [-8.43, 8.44, 18.25], [-6.32, 11.52, 19.04], [-4.21, 10.0, 19.43], [-4.21, 7.24, 19.83], [-6.32, 10.12, 21.26], [-6.32, 7.12, 21.66], [-4.22, 8.71, 21.93], [-6.31, 11.33, 22.87], [-4.22, 11.36, 22.89], [-6.08, 9.49, 23.78], [-6.47, 6.47, 24.77], [-8.45, 8.63, 24.58], [-6.52, 8.43, 25.35], [-8.46, 11.64, 26.57], [-6.19, 9.91, 26.75], [-7.74, 8.0, 26.89], [2.1, 4.34, 6.97], [-10.53, 13.06, 7.4], [-8.43, 14.47, 7.91], [2.11, 5.64, 8.41], [-8.42, 17.12, 8.67], [2.11, 3.82, 9.5], [-10.53, 12.39, 10.16], [-8.42, 14.18, 10.9], [-10.53, 14.21, 11.1], [-8.43, 17.28, 11.88], [2.11, 4.24, 12.27], [-10.53, 13.0, 12.67], [0.0, 4.36, 14.1], [-8.43, 12.88, 14.5], [-10.53, 14.4, 14.89], [-8.43, 17.09, 15.68], [2.11, 5.52, 15.86], [-8.43, 15.22, 16.57], [0.0, 0.81, 17.37], [-10.53, 14.17, 18.07], [0.0, 2.67, 18.25], [2.11, 5.75, 19.04], [-8.43, 15.77, 19.43], [-8.43, 13.0, 19.83], [2.11, 4.36, 21.26], [-10.53, 12.88, 21.66], [-8.45, 14.4, 21.99], [2.2, 5.6, 22.79], [-8.35, 17.2, 22.9], [2.17, 4.03, 23.9], [-10.35, 12.07, 24.61], [0.22, 2.71, 25.46], [1.86, 2.64, 26.57], [-0.05, 5.79, 25.46], [1.83, 4.78, 26.59], [-10.97, 12.29, 27.26], [-2.11, 4.34, 6.97], [2.11, 7.29, 7.4], [-0.0, 2.94, 7.91], [-2.11, 5.64, 8.41], [0.0, 5.59, 8.67], [-2.11, 3.82, 9.5], [2.11, 6.63, 10.16], [0.0, 2.65, 10.9], [-2.11, 2.68, 11.1], [-0.0, 5.75, 11.88], [-2.11, 4.24, 12.27], [2.11, 7.24, 12.67], [-4.21, 4.36, 14.1], [-0.0, 1.35, 14.5], [-2.11, 2.87, 14.89], [-0.0, 5.56, 15.68], [-2.11, 5.52, 15.86], [-0.0, 3.7, 16.57], [0.0, 6.58, 17.37], [-2.11, 2.64, 18.07], [0.0, 8.44, 18.25], [-2.11, 5.75, 19.04], [-0.0, 4.24, 19.43], [-0.0, 1.48, 19.83], [-2.11, 4.36, 21.26], [2.11, 7.12, 21.66], [0.04, 2.86, 22.07], [-2.21, 5.56, 22.78], [-0.03, 5.71, 22.88], [-1.88, 4.01, 24.05], [2.27, 6.86, 24.4], [0.31, 8.44, 25.43], [-1.84, 2.66, 25.71], [-4.27, 5.27, 25.99], [-1.78, 4.31, 26.85], [2.66, 7.08, 27.1], [-4.1, 10.99, 46.79], [-3.57, 8.94, 45.76], [-6.16, 12.63, 46.02], [-1.8, 7.49, 45.99], [0.14, 8.68, 45.83], [-4.84, 11.78, 45.62], [-1.68, 10.22, 45.38], [-4.91, 6.97, 45.11], [-5.26, 10.55, 44.57], [-4.03, 12.84, 44.61], [-5.23, 5.55, 44.39], [-5.91, 14.49, 44.3], [-8.07, 10.12, 44.1], [-3.86, 4.7, 44.01], [-6.37, 8.44, 43.69], [-6.06, 5.88, 43.03], [-3.91, 8.79, 43.14], [-4.23, 11.36, 42.41], [-1.8, 7.45, 42.26], [-5.96, 12.94, 42.21], [-8.04, 11.7, 42.15], [-3.1, 8.34, 41.83], [-6.14, 10.02, 41.72], [-7.29, 7.71, 41.48], [-2.73, 9.69, 40.98], [-3.89, 7.38, 40.73], [-6.88, 9.05, 40.64], [-1.97, 5.74, 40.32], [-4.04, 4.45, 40.27], [-8.19, 9.94, 40.24], [-5.8, 6.03, 40.05], [-6.08, 8.61, 39.32], [-3.97, 11.49, 39.38], [-3.7, 8.92, 38.66], [-6.08, 12.83, 38.47], [-1.94, 7.34, 38.43], [0.13, 8.63, 38.38], [-4.77, 11.94, 38.06], [-1.78, 10.26, 37.97], [-4.83, 6.8, 37.73], [-5.18, 10.6, 37.21], [-4.02, 12.91, 36.97], [-5.24, 5.47, 36.87], [-5.94, 14.54, 36.56], [-8.07, 10.07, 36.5], [-3.93, 4.58, 36.47], [-6.32, 8.49, 36.28], [-6.05, 5.92, 35.55], [-3.94, 8.8, 35.62], [-4.21, 11.37, 34.89], [-1.82, 7.46, 34.7], [-5.97, 12.95, 34.67], [-8.04, 11.66, 34.61], [-3.13, 8.35, 34.3], [-6.13, 10.02, 34.2], [-7.29, 7.72, 33.96], [-2.75, 9.7, 33.46], [-3.9, 7.39, 33.22], [-6.91, 9.07, 33.11], [-1.97, 5.7, 32.74], [-4.08, 4.49, 32.74], [-8.23, 9.94, 32.73], [-5.8, 6.05, 32.49], [-6.11, 8.68, 31.78], [-3.96, 11.51, 31.85], [-3.68, 8.95, 31.22], [-6.16, 12.64, 30.89], [-1.98, 7.32, 30.87], [0.09, 8.64, 30.62], [-4.78, 11.87, 30.49], [-1.79, 10.35, 30.32], [-4.83, 6.91, 30.29], [-4.99, 10.46, 29.65], [-4.11, 12.95, 29.48], [-5.19, 5.63, 29.32], [-6.03, 14.5, 29.0], [-8.27, 10.05, 28.94], [-3.9, 4.77, 28.85], [-6.5, 8.58, 28.92], [-5.91, 6.3, 28.05], [0.11, 2.35, 46.79], [-11.99, 11.82, 45.76], [-1.95, 3.99, 46.02], [-10.22, 10.37, 45.99], [-8.28, 11.57, 45.83], [-0.63, 3.13, 45.62], [-10.11, 13.1, 45.38], [-9.12, 15.62, 45.11], [-1.05, 1.9, 44.57], [0.18, 4.19, 44.61], [-9.44, 14.2, 44.39], [-1.7, 5.84, 44.3], [0.35, 7.24, 44.1], [-8.08, 13.35, 44.01], [2.06, 5.55, 43.69], [-10.27, 14.53, 43.03], [-12.34, 11.67, 43.14], [-0.02, 2.72, 42.41], [-10.23, 10.33, 42.26], [-1.75, 4.3, 42.21], [0.39, 8.82, 42.15], [-11.52, 11.22, 41.83], [2.29, 7.14, 41.72], [1.14, 4.83, 41.48], [-11.15, 12.57, 40.98], [-8.1, 16.03, 40.73], [1.54, 6.17, 40.64], [-6.19, 14.39, 40.32], [-8.26, 13.1, 40.27], [0.23, 7.06, 40.24], [-10.02, 14.68, 40.05], [2.35, 5.72, 39.32], [0.24, 2.84, 39.38], [-12.12, 11.8, 38.66], [-1.87, 4.18, 38.47], [-10.36, 10.22, 38.43], [-8.29, 11.51, 38.38], [-0.56, 3.29, 38.06], [-10.21, 13.15, 37.97], [-9.05, 15.45, 37.73], [-0.96, 1.95, 37.21], [0.19, 4.26, 36.97], [-9.45, 14.12, 36.87], [-1.72, 5.89, 36.56], [0.35, 7.19, 36.5], [-8.14, 13.23, 36.47], [2.11, 5.6, 36.28], [-10.26, 14.56, 35.55], [-12.37, 11.68, 35.62], [0.0, 2.72, 34.89], [-10.25, 10.34, 34.7], [-1.76, 4.3, 34.67], [0.38, 8.78, 34.61], [-11.56, 11.23, 34.3], [2.3, 7.14, 34.2], [1.14, 4.84, 33.96], [-11.15, 12.57, 33.48], [-8.1, 16.03, 33.23], [1.52, 6.18, 33.1], [-6.2, 14.34, 32.74], [-8.24, 13.11, 32.78], [0.22, 7.07, 32.67], [-10.02, 14.7, 32.57], [2.35, 5.7, 31.82], [0.23, 2.9, 32.0], [-12.11, 11.83, 31.25], [-1.98, 4.0, 30.96], [-10.38, 10.15, 30.88], [-8.35, 11.49, 30.78], [-0.56, 3.22, 30.61], [-10.17, 13.16, 30.58], [-8.92, 15.45, 30.33], [-0.84, 1.78, 29.9], [0.14, 4.35, 29.69], [-9.42, 14.13, 29.47], [-1.71, 5.78, 29.07], [0.24, 7.03, 28.97], [-8.18, 13.24, 28.93], [2.02, 5.64, 28.99], [2.29, 3.23, 28.35]], "relaxed_positions_A": [[-10.53, 10.1, 6.97], [-6.32, 13.06, 7.4], [-8.43, 8.71, 7.91], [-10.53, 11.41, 8.41], [-8.42, 11.36, 8.67], [-6.32, 15.35, 9.5], [-6.32, 12.39, 10.16], [-8.42, 8.41, 10.9], [-6.32, 14.21, 11.1], [-8.43, 11.52, 11.88], [-10.53, 10.0, 12.27], [-6.32, 13.0, 12.67], [-8.43, 15.89, 14.1], [-4.21, 12.88, 14.5], [-6.32, 14.4, 14.89], [-8.43, 11.32, 15.68], [-10.53, 11.28, 15.86], [-8.43, 9.46, 16.57], [-8.43, 12.34, 17.37], [-6.32, 14.17, 18.07], [-8.43, 14.2, 18.25], [-10.53, 11.52, 19.04], [-8.43, 10.0, 19.43], [-4.21, 13.0, 19.83], [-10.53, 10.12, 21.26], [-6.32, 12.88, 21.66], [-8.42, 8.66, 21.96], [-10.43, 11.31, 22.85], [-8.39, 11.24, 22.78], [-6.73, 15.23, 23.91], [-6.55, 12.36, 24.54], [-8.8, 14.18, 25.84], [-6.03, 14.06, 25.37], [-8.38, 16.85, 25.59], [-10.44, 9.74, 26.71], [-6.11, 12.92, 27.02], [-2.11, 10.1, 6.97], [-2.11, 7.29, 7.4], [-0.0, 8.71, 7.91], [-2.11, 11.41, 8.41], [-4.21, 5.59, 8.67], [-2.11, 9.59, 9.5], [-2.11, 6.63, 10.16], [0.0, 8.41, 10.9], [-2.11, 8.44, 11.1], [-4.21, 5.75, 11.88], [-2.11, 10.0, 12.27], [-2.11, 7.24, 12.67], [-4.21, 10.12, 14.1], [0.0, 7.12, 14.5], [-2.11, 8.64, 14.89], [-4.21, 5.56, 15.68], [-2.11, 11.28, 15.86], [0.0, 9.46, 16.57], [-4.21, 6.58, 17.37], [-2.11, 8.4, 18.07], [-4.21, 8.44, 18.25], [-2.11, 11.52, 19.04], [-4.21, 4.24, 19.43], [0.0, 7.24, 19.83], [-2.11, 10.12, 21.26], [-2.11, 7.12, 21.66], [-0.01, 8.61, 22.07], [-2.21, 11.35, 22.91], [-4.29, 5.43, 23.06], [-2.21, 9.48, 23.88], [-2.29, 6.76, 24.36], [-4.51, 8.1, 25.54], [-2.56, 8.34, 25.49], [-4.03, 11.32, 27.09], [-2.12, 9.67, 26.73], [-2.28, 6.95, 26.95], [-6.32, 10.1, 6.97], [-6.32, 7.29, 7.4], [-4.22, 8.71, 7.91], [-6.32, 11.41, 8.41], [-4.21, 11.36, 8.67], [-6.32, 9.59, 9.5], [-6.32, 6.63, 10.16], [-4.21, 8.41, 10.9], [-6.32, 8.44, 11.1], [-4.21, 11.52, 11.88], [-6.32, 10.0, 12.27], [-6.32, 7.24, 12.67], [-8.43, 10.12, 14.1], [-4.21, 7.12, 14.5], [-6.32, 8.64, 14.89], [-4.21, 11.32, 15.68], [-6.32, 11.28, 15.86], [-4.21, 9.46, 16.57], [-4.21, 12.34, 17.37], [-6.32, 8.4, 18.07], [-8.43, 8.44, 18.25], [-6.32, 11.52, 19.04], [-4.21, 10.0, 19.43], [-4.21, 7.24, 19.83], [-6.32, 10.12, 21.26], [-6.32, 7.12, 21.66], [-4.22, 8.7, 21.98], [-6.32, 11.33, 22.87], [-4.23, 11.35, 22.84], [-6.12, 9.48, 23.76], [-6.49, 6.47, 24.73], [-8.48, 8.65, 24.59], [-6.55, 8.43, 25.35], [-8.45, 11.63, 26.59], [-6.18, 9.91, 26.72], [-7.74, 8.0, 26.88], [2.1, 4.34, 6.97], [-10.53, 13.06, 7.4], [-8.43, 14.47, 7.91], [2.11, 5.64, 8.41], [-8.42, 17.12, 8.67], [2.11, 3.82, 9.5], [-10.53, 12.39, 10.16], [-8.42, 14.18, 10.9], [-10.53, 14.21, 11.1], [-8.43, 17.28, 11.88], [2.11, 4.24, 12.27], [-10.53, 13.0, 12.67], [0.0, 4.36, 14.1], [-8.43, 12.88, 14.5], [-10.53, 14.4, 14.89], [-8.43, 17.09, 15.68], [2.11, 5.52, 15.86], [-8.43, 15.22, 16.57], [0.0, 0.81, 17.37], [-10.53, 14.17, 18.07], [0.0, 2.67, 18.25], [2.11, 5.75, 19.04], [-8.43, 15.77, 19.43], [-8.43, 13.0, 19.83], [2.11, 4.36, 21.26], [-10.53, 12.88, 21.66], [-8.45, 14.39, 22.04], [2.18, 5.59, 22.8], [-8.36, 17.2, 22.88], [2.22, 3.96, 23.82], [-10.34, 12.11, 24.59], [0.22, 2.66, 25.37], [1.9, 2.67, 26.49], [-0.04, 5.91, 25.54], [1.83, 4.73, 26.46], [-10.97, 12.34, 27.19], [-2.11, 4.34, 6.97], [2.11, 7.29, 7.4], [-0.0, 2.94, 7.91], [-2.11, 5.64, 8.41], [0.0, 5.59, 8.67], [-2.11, 3.82, 9.5], [2.11, 6.63, 10.16], [0.0, 2.65, 10.9], [-2.11, 2.68, 11.1], [0.0, 5.75, 11.88], [-2.11, 4.24, 12.27], [2.11, 7.24, 12.67], [-4.21, 4.36, 14.1], [0.0, 1.35, 14.5], [-2.11, 2.87, 14.89], [0.0, 5.56, 15.68], [-2.11, 5.52, 15.86], [0.0, 3.7, 16.57], [0.0, 6.58, 17.37], [-2.11, 2.64, 18.07], [0.0, 8.44, 18.25], [-2.11, 5.75, 19.04], [0.0, 4.24, 19.43], [0.0, 1.48, 19.83], [-2.11, 4.36, 21.26], [2.11, 7.12, 21.66], [0.05, 2.84, 22.15], [-2.19, 5.56, 22.79], [-0.01, 5.72, 22.92], [-1.86, 3.99, 24.0], [2.26, 6.87, 24.36], [0.32, 8.5, 25.33], [-1.81, 2.7, 25.67], [-4.27, 5.3, 26.01], [-1.77, 4.34, 26.78], [2.58, 7.06, 27.01], [-4.1, 10.99, 46.77], [-3.57, 8.94, 45.74], [-6.17, 12.63, 46.0], [-1.8, 7.48, 45.97], [0.14, 8.68, 45.82], [-4.85, 11.77, 45.6], [-1.68, 10.21, 45.36], [-4.91, 6.97, 45.09], [-5.26, 10.54, 44.55], [-4.04, 12.83, 44.59], [-5.23, 5.55, 44.37], [-5.92, 14.48, 44.28], [-8.08, 10.11, 44.08], [-3.87, 4.7, 43.99], [-6.37, 8.43, 43.67], [-6.06, 5.88, 43.02], [-3.92, 8.78, 43.12], [-4.24, 11.36, 42.39], [-1.81, 7.45, 42.24], [-5.96, 12.94, 42.19], [-8.04, 11.7, 42.13], [-3.1, 8.33, 41.81], [-6.14, 10.01, 41.7], [-7.29, 7.71, 41.46], [-2.73, 9.68, 40.96], [-3.89, 7.38, 40.72], [-6.89, 9.05, 40.62], [-1.98, 5.74, 40.31], [-4.05, 4.45, 40.25], [-8.2, 9.94, 40.22], [-5.81, 6.03, 40.03], [-6.08, 8.6, 39.3], [-3.97, 11.48, 39.37], [-3.7, 8.91, 38.64], [-6.09, 12.82, 38.45], [-1.94, 7.33, 38.41], [0.13, 8.62, 38.36], [-4.78, 11.93, 38.04], [-1.79, 10.26, 37.95], [-4.84, 6.8, 37.71], [-5.18, 10.59, 37.19], [-4.03, 12.9, 36.95], [-5.24, 5.46, 36.85], [-5.94, 14.54, 36.54], [-8.08, 10.06, 36.48], [-3.93, 4.57, 36.45], [-6.32, 8.48, 36.26], [-6.05, 5.91, 35.53], [-3.94, 8.79, 35.6], [-4.22, 11.36, 34.87], [-1.83, 7.45, 34.68], [-5.97, 12.94, 34.65], [-8.05, 11.66, 34.6], [-3.14, 8.35, 34.28], [-6.13, 10.02, 34.18], [-7.29, 7.71, 33.94], [-2.74, 9.69, 33.43], [-3.89, 7.38, 33.19], [-6.91, 9.06, 33.09], [-1.97, 5.7, 32.75], [-4.07, 4.48, 32.7], [-8.23, 9.93, 32.7], [-5.8, 6.04, 32.48], [-6.11, 8.67, 31.75], [-3.97, 11.5, 31.83], [-3.68, 8.95, 31.22], [-6.16, 12.66, 30.87], [-1.96, 7.33, 30.83], [0.08, 8.65, 30.61], [-4.78, 11.86, 30.48], [-1.79, 10.36, 30.28], [-4.81, 6.92, 30.24], [-5.0, 10.47, 29.63], [-4.1, 12.94, 29.46], [-5.18, 5.64, 29.29], [-6.03, 14.51, 29.01], [-8.26, 10.05, 28.93], [-3.9, 4.78, 28.79], [-6.51, 8.59, 28.93], [-5.9, 6.31, 28.0], [0.11, 2.34, 46.77], [-12.0, 11.82, 45.74], [-1.96, 3.98, 46.0], [-10.23, 10.37, 45.97], [-8.29, 11.56, 45.82], [-0.64, 3.13, 45.6], [-10.11, 13.09, 45.36], [-9.13, 15.62, 45.09], [-1.05, 1.9, 44.55], [0.17, 4.18, 44.59], [-9.45, 14.19, 44.37], [-1.7, 5.83, 44.28], [0.35, 7.23, 44.08], [-8.08, 13.34, 43.99], [2.05, 5.55, 43.67], [-10.28, 14.52, 43.02], [-12.34, 11.67, 43.12], [-0.02, 2.71, 42.39], [-10.23, 10.33, 42.24], [-1.75, 4.29, 42.19], [0.38, 8.82, 42.13], [-11.53, 11.21, 41.81], [2.28, 7.13, 41.7], [1.13, 4.83, 41.46], [-11.16, 12.56, 40.96], [-8.11, 16.02, 40.72], [1.54, 6.16, 40.62], [-6.19, 14.39, 40.31], [-8.26, 13.1, 40.25], [0.23, 7.05, 40.22], [-10.02, 14.68, 40.03], [2.34, 5.72, 39.3], [0.24, 2.84, 39.37], [-12.13, 11.79, 38.64], [-1.87, 4.17, 38.45], [-10.37, 10.21, 38.41], [-8.3, 11.5, 38.36], [-0.57, 3.28, 38.04], [-10.21, 13.14, 37.95], [-9.05, 15.44, 37.71], [-0.97, 1.95, 37.19], [0.19, 4.25, 36.95], [-9.46, 14.11, 36.85], [-1.73, 5.89, 36.54], [0.35, 7.18, 36.48], [-8.15, 13.22, 36.45], [2.1, 5.6, 36.26], [-10.26, 14.56, 35.53], [-12.37, 11.68, 35.6], [-0.0, 2.72, 34.87], [-10.26, 10.34, 34.68], [-1.76, 4.3, 34.65], [0.38, 8.77, 34.6], [-11.56, 11.23, 34.28], [2.29, 7.14, 34.18], [1.14, 4.83, 33.94], [-11.15, 12.57, 33.45], [-8.1, 16.02, 33.2], [1.52, 6.18, 33.08], [-6.2, 14.35, 32.76], [-8.24, 13.11, 32.75], [0.22, 7.06, 32.64], [-10.02, 14.7, 32.55], [2.33, 5.69, 31.78], [0.22, 2.88, 31.96], [-12.11, 11.84, 31.25], [-1.97, 4.01, 30.92], [-10.38, 10.18, 30.86], [-8.36, 11.52, 30.77], [-0.57, 3.21, 30.57], [-10.17, 13.19, 30.52], [-8.9, 15.47, 30.26], [-0.86, 1.77, 29.86], [0.14, 4.33, 29.62], [-9.41, 14.16, 29.41], [-1.72, 5.79, 29.07], [0.23, 7.03, 28.91], [-8.17, 13.25, 28.88], [2.01, 5.64, 28.99], [2.33, 3.26, 28.27]], "largest_force_eV_per_A": 0.049}, "notes_on_the_results": {"warnings": ["The joined cell has rearranged, moving an atom of F in BaZnF₄ by 1.6 Å, and another search could end elsewhere."]}, "run_times": ["structure search with the learned potential PET-MAD and D3 (340 atoms): 1,068 s on 16 vCPUs (AMD EPYC).", "r²SCAN+rVV10 potentials and edges of a bulk crystal in our DFT code, 2 runs (12 to 32 atoms): 6 to 19 s each on 16 vCPUs (AMD EPYC, Intel Xeon).", "HSE06 band edges of a bulk crystal in our DFT code (12 atoms): 31 s on 16 vCPUs (Intel Xeon).", "HSE06 band edges of a bulk crystal in our DFT code (32 atoms): 12 s on 60 vCPUs (AMD EPYC).", "r²SCAN+rVV10 relaxation of a slab in our DFT code, 3 runs (160 to 340 atoms): 156 to 2,018 s each on 16 vCPUs (Intel Xeon).", "r²SCAN+rVV10 single point of a slab in our DFT code (340 atoms): 476 s on 60 vCPUs (Intel Xeon).", "r²SCAN+rVV10 single point of a slab in our DFT code, 2 runs (160 to 180 atoms): 177 to 201 s each on 16 vCPUs (Intel Xeon)."]}